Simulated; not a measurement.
{"formula": "LuCu2O4", "space_group": "C2/c", "property": "magnetic ground state among collinear orders", "method": {"name": "r²SCAN", "program": "dft", "known_error": "On insulators without a U in our tests, it told rightly whether a magnet has a net moment or is an antiferromagnet in 124 of 135, missed measured ordered moments by 0.4 μB on average, and gave an order to 9 of 22 that really have none."}, "notes": ["The moments are spins alone, and a site's is that within a sphere whose radius is about 0.4 of its atom's shortest bond.", "A label such as Cu1 counts that element's sites, in the structure's order."], "caution": "Some of these results are doubtful; see the notes after them.", "structure": {"cell": {"a": 7.744, "b": 9.488, "c": 5.533, "beta": 133.65}, "sites": [["Lu", "4e", 0, 0.3752, 0.25], ["Cu", "4a", 0, 0, 0], ["Cu", "4c", 0.25, 0.25, 0], ["O", "8f", 0.1561, 0.1793, 0.2026], ["O", "8f", 0.2055, 0.4259, 0.0966]], "relaxed_in": "r²SCAN", "starting_structure": "a guess, made by putting other elements into another crystal's structure, and relaxing or resizing it with learned potentials"}, "values": {"magnetic_order": "antiferromagnetic", "kind_of_order_is_decided_in_this_method": true, "net_moment_μB_per_formula_unit": 0.0, "site_moments_μB": {"Cu1": [0.57, -0.57], "O1": [0.07, -0.07], "O2": [0.07, -0.07]}, "list_of_orders": [{"order": "the ground state's order (spins opposed in all of the Cu1–Cu1 pairs at 2.77 Å, all at 5.51 Å, none at 5.53 Å and none at 5.61 Å)", "energy_meV_per_magnetic_atom": -5.1}, {"order": "spins opposed in all of the Cu1–Cu1 pairs at 2.77 Å, none at 5.51 Å, none at 5.53 Å and none at 5.61 Å", "energy_meV_per_magnetic_atom": -3.7}, {"order": "spins opposed in half of the Cu1–Cu1 pairs at 2.77 Å, none at 5.51 Å, all at 5.53 Å and none at 5.61 Å", "energy_meV_per_magnetic_atom": -2.3}, {"order": "spins opposed in half of the Cu1–Cu1 pairs at 2.77 Å, half at 5.51 Å, all at 5.53 Å and all at 5.61 Å", "energy_meV_per_magnetic_atom": -1.4}, {"order": "parallel spins", "energy_meV_per_magnetic_atom": 0}]}, "ground_state": {"method": "r²SCAN", "program": "dft", "energy_above_hull_meV_per_atom": 0}, "notes_on_the_results": {"notes": ["By their coarse meshes of k-points, the list's energies can be several meV off.", "Spins are opposed in all of the Cu1–Cu1 pairs at 2.77 Å. The spins form alternating (1 1 −1) layers, 2.4 Å apart.", "This is the lowest state found from 14 collinear starts. The list's distances and energies, per magnetic atom, are from rougher runs with fewer k-points, on the structure relaxed from parallel spins. With the full k-points, and relaxed only where that promised a gain, this state lies 5.1 meV per magnetic atom below parallel spins. The list leaves out further states, from −0.7 up. In the list, the state at 0 is a metal. The atoms that count as magnetic here are half of the Cu.", "Without a U, the gap in r²SCAN of a compound with moments on an open d shell can be several times too narrow."]}}